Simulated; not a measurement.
{"reaction": "Rh(CH2CHCH2)3 + CH3CH(CH3)OH → Rh(CH3CH(CH3)O)(CH2CHCH2)2 + CH3CHCH2", "what": "Protolysis in the gas: the CH3CH(CH3)O of CH3CH(CH3)OH takes the place of CH2CHCH2 on Rh, and that leaves with its H.", "abbreviations": {"CH2CHCH2": "allyl", "CH3CH(CH3)O": "isopropoxide"}, "about": "One reaction of two uncharged molecules in the gas. The first is a precursor for atomic layer or chemical vapour deposition, a fragment of one or the product of its earlier exchanges, and the other a co-reactant, etchant, by-product or radical that it may meet. Such reactions run where doses overlap, and are only analogues of those on a surface. The reaction was listed by rule, so the same pair may react faster in another way, and its molecules may never have been made. Each is taken as a monomer, though some, such as BH3 and many of Al's, dimerise. Formulas show which atoms are joined, and no multiple bonds.", "method": {"program": "PySCF 2.15.1, in Gaussian basis sets with density fitting. Elements beyond Kr have scalar-relativistic core potentials, and lighter ones no relativity.", "search": "The learned potential OrbMol-v2 searched each molecule's shapes, conformers and spins. It sought the path from random guesses with the bonds half made, and by drawing the free molecules together, and followed each saddle down on both sides. Isomers of one complex are taken to interconvert freely.", "structures": "The lowest few forms of each molecule and the lowest path's saddles were relaxed in ωB97X-D3(BJ), in def2-TZVP with def2-SVP on C and H. So were that path's intermediates, and the reactants' complex and the deepest one where the potential binds them by over 34 kJ/mol, in one whole spin. That functional also gave the harmonic vibrations (by finite differences), the dipoles, the Mayer bond orders and the Hirshfeld charges, whose free atoms are spherical, spin-restricted Hartree–Fock ones.", "energies": "Single points on those structures in def2-TZVPD, with no counterpoise correction. ωB97M-V is the main method, and each molecule has the spin that is lowest in it. Open shells are unrestricted, and so is a singlet saddle, pair's complex or molecule with a partly filled d shell, where ωB97X-D3(BJ) finds that lower. Those states were tested for stability only in that functional, from which the others start. The d⁰ molecules of Cr, Ru and Os were tested too, unless a doubt says otherwise, but are taken as open shells only where all four functionals prefer that by 8 kJ/mol or more, since exact exchange favours it. Other singlet molecules are restricted and untested. r²SCAN has no exact exchange, and usually puts barriers too low. Spin–orbit coupling is left out, but for the levels of free O, OH and halogen atoms, which are from separate first-order PBE0 runs in our DFT code.", "thermal_terms": "Ideal gases at 1 bar, of rigid rotors with unscaled harmonic vibrations, each in one conformer. The entropy of modes under about 100 cm⁻¹ is damped by Grimme's formula. All the methods share these terms.", "rates": "Transition-state theory from the free reactants over each saddle, with Eckart's tunnelling. That is in series with their meeting, as hard spheres 5 Å across, and with the products' parting, by detailed balance with such a meeting (or for a single product, with its falling apart at kT/h). They're forward rates, in the limit of high pressure, with any complex in a steady state. An error of 10 kJ/mol changes one eightfold at 300 °C. The shared entropies' error can be tenfold too, and isn't in the spread."}, "known_errors": ["Against measurements on small molecules, ωB97M-V missed three of our five marks. Its reaction enthalpies are off by 7 kJ/mol on average (8%) in 27 cases with no transition metal, which passed, and by 20 (24%) in 14 with one, which missed. Its 16 rates of abstraction are off threefold on average, which passed. Its 12 other rates are off twentyfold, and their changes between like cases by 106%, which missed. The worst are its only two of transition metals: Ti(NMe2)4 with NH3 is ten million times too slow, for no known reason, and Fe(CO)4 with H2, which changes spin, 20,000 times too fast. Its 20 activation energies are off by 7 kJ/mol (42%), which missed. In that order CCSD(T), which lacks that Ti case, is off by 6%, 16%, elevenfold, eightfold and 21%. Four more cases have no calculated rate. Nearly all the rates are of silanes and germanes, and none is of Mo, W, Ru, Rh or Ir, nor of an exchange between centres, a silylation, an addition to an oxo or a transfer of O.", "In 47 random cases with a rate, most of them small, a separate search from other random starts gave one over ten times higher in 1 (2%), by 300,000 times, and over ten times lower in 2.", "DFT refines only the potential's lowest saddle for a stage, unless that fails. "], "molecules": {"Rh(CH2CHCH2)3": {"spin": "singlet", "reacting_bonds": ["Rh–C 2.13 Å, order 0.49; summed over that group's 3 donor atoms, 1.77"], "charges_e": ["Rh +0.39"], "dipole_D": 0.42, "symmetry_number": 1}, "CH3CH(CH3)OH": {"spin": "singlet", "reacting_bonds": ["H–O 0.96 Å, order 0.98"], "dipole_D": 1.7, "symmetry_number": 1}, "Rh(CH3CH(CH3)O)(CH2CHCH2)2": {"spin": "singlet", "reacting_bonds": ["Rh–O 1.99 Å, order 0.61"], "charges_e": ["Rh +0.44"], "dipole_D": 3.53, "symmetry_number": 1}, "CH3CHCH2": {"spin": "singlet", "reacting_bonds": ["H–C 1.10 Å, order 0.96"], "dipole_D": 0.39, "symmetry_number": 1}}, "reaction_enthalpy_at_298_K_kJ_mol": {"ωB97M-V": 59.6, "PW6B95-D3(BJ)": 54.5, "PBE0-D3(BJ)": 64.0, "r²SCAN-D4": 51.3, "range": "12.7 kJ/mol, 22% of their mean size", "signs": "agree"}, "of_which_zero_point_kJ_mol": -5.4, "reaction_entropy_at_298_K_J_mol_K": 9.1, "ωB97M-V_reaction_free_energy_at_1_bar_kJ_mol": {"100 °C": 56.8, "200 °C": 56.9, "300 °C": 57.2, "400 °C": 57.6}, "paths": [{"whole_spin": "singlet", "tries": 200, "path": "The lowest found. A lower one may exist.", "stages": [{"saddle_between": "the reactants' complex and the products' complex, by descents on the potential, whose saddle is like this one", "imaginary_mode_cm-1": "1359i", "enthalpy_over_the_free_reactants_at_298_K_kJ_mol": {"ωB97M-V": 53.7, "PW6B95-D3(BJ)": 53.1, "PBE0-D3(BJ)": 47.8, "r²SCAN-D4": 30.8, "range": "22.9 kJ/mol, 49% of their mean size", "signs": "agree"}, "of_which_zero_point_kJ_mol": -6.0, "entropy_at_298_K_J_mol_K": -201.4, "parting": ["Rh–C 2.30 Å, order 0.50; summed over that group's 3 donor atoms, 0.71", "H–O 1.27 Å, order 0.36"], "forming": ["Rh–O 2.14 Å, order 0.39", "H–C 1.35 Å, order 0.58"], "charge_on_the_first_reactants_atoms_e": 0.11, "structure_Å": "Rh 0.00 0.00 0.00; C -1.89 -2.73 0.76; H -1.32 -3.16 1.59; H -2.64 -3.40 0.32; C -2.24 -1.36 0.87; H -3.03 -1.02 0.18; C -1.59 -0.37 1.61; H -1.02 -0.68 2.49; H -2.11 0.59 1.71; C -1.47 1.16 -1.16; H -2.37 1.14 -0.55; H -1.61 0.93 -2.22; C -0.37 1.94 -0.77; H 0.36 2.25 -1.52; C -0.05 2.02 0.62; H -0.86 2.18 1.34; H 0.88 2.52 0.89; C 1.96 0.03 -0.86; H 2.35 0.94 -1.35; H 2.00 -0.88 -1.46; C 2.08 -0.06 0.55; H 2.42 0.80 1.13; C 1.43 -1.11 1.22; H 1.36 -1.08 2.31; H 1.35 -2.10 0.75; C -0.83 -3.51 -2.63; H -1.31 -3.64 -3.61; H 0.18 -3.94 -2.66; H -1.42 -4.06 -1.88; C -0.74 -2.02 -2.26; H -1.77 -1.61 -2.22; C 0.04 -1.26 -3.32; H -0.48 -1.32 -4.29; H 1.04 -1.69 -3.44; H 0.15 -0.20 -3.05; O -0.15 -1.90 -0.98; H -0.96 -2.47 -0.19"}], "lowest_complexes_found": [{"what": "the products' complex", "enthalpy_over_the_free_reactants_at_298_K_kJ_mol": {"ωB97M-V": 6.4, "PW6B95-D3(BJ)": 7.7, "PBE0-D3(BJ)": 18.6, "r²SCAN-D4": 5.5, "range": "13.1 kJ/mol, 137% of their mean size", "signs": "agree"}, "entropy_at_298_K_J_mol_K": -183.0, "parting": ["Rh–C 2.47 Å, order 0.32; summed over that group's 3 donor atoms, 0.60", "H–O 2.22 Å, order 0.00"], "forming": ["Rh–O 2.08 Å, order 0.54", "H–C 1.10 Å, order 0.94"], "charge_on_the_first_reactants_atoms_e": 0.31}]}], "rates": {"°C": [100, 200, 300, 400], "log10_rate_constant_cm3_per_molecule_and_s": {"ωB97M-V": [-24.5, -22.8, -21.6, -20.8], "PW6B95-D3(BJ)": [-24.3, -22.6, -21.5, -20.7], "PBE0-D3(BJ)": [-23.7, -22.1, -21.1, -20.4], "r²SCAN-D4": [-21.3, -20.3, -19.6, -19.0], "range": [3.2, 2.5, 2.0, 1.8]}, "ωB97M-V_log10_chance_per_collision": [-15.0, -13.3, -12.2, -11.4], "ωB97M-V_limited_at_300_°C_by": "a saddle", "ωB97M-V_tunnelling_factor_at_the_highest_saddle": [1.0, 1.0, 1.0, 1.0]}, "run_times": ["search over shapes, conformers and spins, with the learned potential OrbMol-v2, 2 runs (25 to 28 atoms): 174 to 241 s each on 16 vCPUs (AMD EPYC, Intel Xeon).", "ωB97X-D3(BJ) relaxations and vibrations, and single points in four functionals, in PySCF (25 atoms): 2,402 s on 8 vCPUs (AMD EPYC).", "search over shapes, conformers and spins, with the learned potential OrbMol-v2, 2 runs (9 to 12 atoms): 19 to 29 s each on 4 vCPUs (AMD EPYC).", "ωB97X-D3(BJ) relaxations and vibrations, and single points in four functionals, in PySCF, 2 runs (9 to 12 atoms): 117 to 201 s each on 4 vCPUs (AMD EPYC).", "ωB97X-D3(BJ) relaxations and vibrations, and single points in four functionals, in PySCF (28 atoms): 2,471 s on 16 vCPUs (AMD EPYC).", "search for a reaction's path, with the learned potential OrbMol-v2, 2 runs (37 atoms): 1,652 to 3,279 s each on 16 vCPUs (AMD EPYC, Intel Xeon).", "ωB97X-D3(BJ) saddle search and vibrations, and single points in four functionals, in PySCF (37 atoms): 5,348 s on 16 vCPUs (Intel Xeon).", "ωB97X-D3(BJ) relaxation of a complex, its vibrations, and single points in four functionals, in PySCF (37 atoms): 8,297 s on 16 vCPUs (AMD EPYC)."]}